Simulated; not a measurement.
{"material": "Pmmm KAuO₂(010) on C2/m Ga₂O₃(100)", "family": "junctions of semiconductors and insulators", "design": {"substrate": "Ga2O3", "film": "KAuO2", "fit": 1}, "method": "One abrupt interface between two stoichiometric slabs in vacuum, at 0 K, with the film strained to the substrate. Indices are on the axes of each space group's standard setting. Each crystal was relaxed beforehand in r²SCAN+rVV10 in VASP. The learned potential PET-MAD ranked its faces and endings, and with D3 chose the arrangement, and but for magnetic metals and some other magnets set the film's thinning and inner displacements and each slab's far face, which DFT holds as they are. r²SCAN+rVV10 in our DFT code (PAW, 480 eV, dipole correction) relaxed up to 6 Å on each side of the interface, and the same atoms of each slab alone, for up to three pairs of endings. The values are those of the pair with the highest work of separation less the cost of its two cuts, which is the potential's less what the bare slabs gain in DFT. Band edges are those of the unstrained bulk crystals in HSE06, plus any spin–orbit shift from r²SCAN in VASP, lined up by the atoms' potentials in each slab's middle, and followed to the interface along any field there.", "check_against_measurements": {"summary": "The valence offsets were compared with published measurements on 103 pairs, whatever face was measured, and the conduction offsets on 40, many of them derived from measured gaps. They were 0.91 and 0.93 eV off (root mean square). Half of the valence offsets were within 0.38 eV, but 19 missed by over 1 eV, and the worst by 3.9 eV. Sorted afterwards, those with a face that is said to be made neutral by a partly filled plane, or with a warning of a field, did no better than predicting no change, and those with a gap of over 6 eV were about 1.2 eV off. The work and the dipole are unchecked. About a fifth of the library was added after this comparison: most of its magnets, ordered alloys and semimetals, every crystal of over 24 atoms, and those with Pr, Nd or a noble gas.", "properties": {"valence offset": {"bar": "missed, with a mean error in a change of 0.92 eV, against a bar of 0.35 and 1.76 for predicting no change", "least_change_taken_as_resolved": "0.95 eV"}, "conduction offset": {"bar": "missed, with a mean error in a change of 0.70 eV, against a bar of 0.35 and 1.42 for predicting no change", "least_change_taken_as_resolved": "0.95 eV"}}}, "known_limit": "Our DFT code often warns that a k-mesh, which is shifted off Γ, lacks the crystal's symmetry. For 107 bulk crystals with that warning, the HSE06 gaps were within 0.1 eV of VASP's. Its effect on the slabs is untested.", "warnings": ["Nothing tests how far the two crystals would react in time, or whether this interface could be grown. Other faces, endings or oxygen contents can give very different values."], "caution": "Some of these results are doubtful; see the notes after them.", "substrate": {"formula": "Ga2O3", "space_group": "C2/m", "lattice_lengths_A": [12.235, 3.04, 5.807], "face": "(100)", "cells_in_the_ending": 1, "outer_planes_before_relaxing": "GaO₂, Ga at 1.0 Å, O₂ at 2.1 Å", "on_the_relaxed_bare_face": "each element's outermost atom lies at a depth of 0.0 Å for O and 0.3 Å for Ga", "hse06_gap_eV": 4.17, "r2scan_rvv10_gap_without_spin_orbit_coupling_eV": 2.97, "spin_orbit_coupling_included": true, "bare_ionisation_energy_eV": 8.14, "bare_electron_affinity_eV": 3.97}, "film": {"formula": "KAuO2", "space_group": "Pmmm", "lattice_lengths_A": [3.025, 3.519, 5.806], "face": "(010)", "cells_in_the_ending": 2, "outer_planes_before_relaxing": "K, Au₂O₄ at 1.8 Å", "on_the_relaxed_bare_face": "each element's outermost atom lies at a depth of 0.0 Å for K, 1.5 Å for Au and 1.5 Å for O", "note": "The lattice lengths are the unstrained crystal's, and the bare levels the strained film's.", "hse06_gap_eV": 2.9, "r2scan_rvv10_gap_without_spin_orbit_coupling_eV": 1.52, "spin_orbit_coupling_included": true, "bare_ionisation_energy_eV": 3.91, "bare_electron_affinity_eV": 1.01}, "fit": "2 cells of KAuO₂(010) on 2 of Ga₂O₃(100), with [001] along [001], in 35.3 Å² and 136 atoms; the film is strained by +0.5% and +0.0% in the plane and +0.0% along its normal", "values": {"valence_offset_eV": 3.19, "conduction_offset_eV": 1.92, "work_of_separation_J_per_m2": 0.36, "shortest_distance_across_A": 3.06, "interface_dipole_eV": -1.04, "alignment": "staggered (type II), with the lower conduction edge in Ga₂O₃ and the higher valence edge in KAuO₂"}, "standard_errors": {"valence_offset_eV": 0.2, "conduction_offset_eV": 0.2, "interface_dipole_eV": 0.2}, "definitions": {"valence_offset_eV": "The film's valence edge less the substrate's.", "conduction_offset_eV": "The film's conduction edge less the substrate's.", "work_of_separation_J_per_m2": "The energy to part the interface into two relaxed slabs, with the film still strained.", "shortest_distance_across_A": "The shortest distance between an atom of the substrate and one of the film.", "interface_dipole_eV": "How far joining raises the film's levels against the substrate's, from where a common vacuum level puts them.", "standard_errors": "Rough allowances for tied endings, a field in a slab, charge in r²SCAN's bands or a semimetal's gap on the k-mesh. They aren't statistical, and leave out the method's own error."}, "search": ["the learned potential PET-MAD, with D3's dispersion, relaxed 32 placings, and has a work of separation of 0.53 J/m² for this one", "Ga₂O₃ ends, before relaxing and in one cell of its face, in GaO₂, Ga at 1.0 Å, O₂ at 2.1 Å", "KAuO₂(010) is made neutral by a partly filled outer plane, and ends, before relaxing and in 2 cells of its face, in K, Au₂O₄ at 1.8 Å"], "other_endings": [], "bonding": "shortest distance across 3.06 Å (K–O, the film's atom first); contacts within 1.17 times their covalent radii and 0.7 Å of both atoms' shortest: K–O 8.5 per nm² at 3.06–3.13 Å, K–Ga 8.5 per nm² at 3.44–3.75 Å", "structure": {"cell_A": [[0.0, 5.807, 0.0], [-6.079, 0.0, 0.0], [0.0, 0.0, 61.44]], "symbols": "O O Ga Ga O O Ga Ga O O O O Ga Ga O O Ga Ga O O O O Ga Ga O O Ga Ga O O O O Ga Ga O O Ga Ga O O O O Ga Ga O O Ga Ga O O O O Ga Ga O O Ga Ga O O O O Ga Ga O O Ga Ga O O O O Ga Ga O O Ga Ga O O K Au O O Au O O K K Au O O Au O O K K Au O O Au O O K K Au O O Au O O K K Au O O Au O O K K Au O O Au O O K K Au O O Au O O K", "substrate_atoms": 80, "positions_from_the_learned_potential_A": [[-1.52, 1.22, 6.62], [-1.52, 4.52, 6.64], [-3.04, 5.78, 6.9], [-1.52, 2.87, 7.5], [-3.04, 2.85, 8.56], [-3.04, 5.8, 8.79], [-1.52, 5.77, 9.8], [-0.0, 2.96, 10.51], [-1.52, 4.15, 10.64], [-1.52, 1.57, 10.71], [-3.04, 2.75, 12.53], [-0.0, 0.14, 12.62], [-1.52, 1.35, 12.7], [-3.04, 4.34, 13.51], [-1.52, 4.3, 14.55], [-1.52, 1.48, 14.63], [-3.04, 1.44, 15.67], [-1.52, 4.43, 16.48], [-3.04, 5.64, 16.56], [-3.04, 3.03, 16.64], [-1.52, 4.21, 18.47], [-1.52, 1.6, 18.56], [-3.04, 2.81, 18.64], [-1.52, 5.8, 19.45], [-3.04, 5.76, 20.49], [-3.04, 2.94, 20.57], [-1.52, 2.9, 21.61], [-0.0, 0.08, 22.42], [-1.52, 1.29, 22.5], [-1.52, 4.49, 22.58], [-3.04, 5.66, 24.42], [-0.0, 3.08, 24.5], [-1.52, 4.28, 24.57], [-3.03, 1.46, 25.33], [-1.52, 1.43, 26.38], [-1.52, 4.39, 26.55], [-3.03, 4.37, 27.58], [-1.52, 1.46, 28.27], [-3.05, 2.74, 28.52], [-3.05, 0.19, 28.54], [-4.56, 1.22, 6.62], [-4.56, 4.52, 6.64], [-0.0, 5.78, 6.9], [-4.56, 2.87, 7.5], [-0.0, 2.85, 8.56], [-0.0, 5.8, 8.79], [-4.56, 5.77, 9.8], [-3.04, 2.96, 10.51], [-4.56, 4.15, 10.64], [-4.56, 1.57, 10.71], [-6.08, 2.75, 12.53], [-3.04, 0.14, 12.62], [-4.56, 1.35, 12.7], [-6.08, 4.34, 13.51], [-4.56, 4.3, 14.55], [-4.56, 1.48, 14.63], [-6.08, 1.44, 15.67], [-4.56, 4.43, 16.48], [-6.08, 5.64, 16.56], [-6.08, 3.03, 16.64], [-4.56, 4.21, 18.47], [-4.56, 1.6, 18.56], [-6.08, 2.81, 18.64], [-4.56, 5.8, 19.45], [-6.08, 5.76, 20.49], [-6.08, 2.94, 20.57], [-4.56, 2.9, 21.61], [-3.04, 0.08, 22.42], [-4.56, 1.29, 22.5], [-4.56, 4.49, 22.58], [-0.0, 5.66, 24.42], [-3.04, 3.08, 24.5], [-4.56, 4.28, 24.58], [-0.0, 1.46, 25.32], [-4.56, 1.43, 26.35], [-4.56, 4.38, 26.55], [-0.01, 4.37, 27.58], [-4.56, 1.46, 28.23], [-6.07, 2.73, 28.52], [-6.07, 0.19, 28.54], [-1.56, 4.43, 54.82], [-1.56, 1.53, 53.26], [-0.05, 0.21, 53.31], [-0.05, 2.85, 53.31], [-4.6, 1.53, 53.32], [-3.08, 0.21, 53.31], [-3.08, 2.85, 53.3], [-1.57, 4.44, 51.47], [-4.6, 4.43, 51.67], [-1.57, 1.53, 49.77], [-0.05, 0.21, 49.78], [-0.05, 2.86, 49.78], [-4.61, 1.53, 49.77], [-3.09, 0.21, 49.78], [-3.09, 2.86, 49.78], [-1.57, 4.43, 48.03], [-4.61, 4.43, 48.03], [-1.57, 1.53, 46.27], [-0.05, 0.2, 46.27], [-0.05, 2.86, 46.27], [-4.61, 1.53, 46.27], [-3.09, 0.2, 46.27], [-3.09, 2.86, 46.27], [-1.57, 4.43, 44.51], [-4.61, 4.43, 44.51], [-1.57, 1.53, 42.75], [-0.05, 0.2, 42.75], [-0.05, 2.86, 42.75], [-4.61, 1.53, 42.75], [-3.09, 0.2, 42.75], [-3.09, 2.86, 42.75], [-1.57, 4.43, 40.99], [-4.61, 4.43, 40.99], [-1.57, 1.53, 39.23], [-0.05, 0.2, 39.23], [-0.05, 2.86, 39.23], [-4.61, 1.53, 39.23], [-3.09, 0.2, 39.23], [-3.09, 2.86, 39.23], [-1.57, 4.43, 37.47], [-4.61, 4.43, 37.47], [-1.57, 1.53, 35.74], [-0.05, 0.21, 35.75], [-0.05, 2.85, 35.74], [-4.61, 1.53, 35.74], [-3.09, 0.21, 35.75], [-3.09, 2.85, 35.75], [-1.57, 4.43, 33.78], [-4.62, 4.43, 34.01], [-1.57, 1.52, 32.21], [-0.04, 0.21, 32.25], [-0.04, 2.83, 32.25], [-4.61, 1.53, 32.27], [-3.1, 0.21, 32.25], [-3.1, 2.84, 32.25], [-4.6, 4.42, 30.64]], "relaxed_positions_A": [[-1.52, 1.22, 6.62], [-1.52, 4.52, 6.64], [-3.04, 5.78, 6.9], [-1.52, 2.87, 7.5], [-3.04, 2.85, 8.56], [-3.04, 5.8, 8.79], [-1.52, 5.77, 9.8], [-0.0, 2.96, 10.51], [-1.52, 4.15, 10.64], [-1.52, 1.57, 10.71], [-3.04, 2.75, 12.53], [0.0, 0.14, 12.62], [-1.52, 1.35, 12.7], [-3.04, 4.34, 13.51], [-1.52, 4.3, 14.55], [-1.52, 1.48, 14.63], [-3.04, 1.44, 15.67], [-1.52, 4.43, 16.48], [-3.04, 5.64, 16.56], [-3.04, 3.03, 16.64], [-1.52, 4.21, 18.47], [-1.52, 1.6, 18.56], [-3.04, 2.81, 18.64], [-1.52, 5.8, 19.45], [-3.04, 5.76, 20.49], [-3.04, 2.94, 20.57], [-1.52, 2.9, 21.61], [0.0, 0.08, 22.42], [-1.52, 1.29, 22.5], [-1.52, 4.49, 22.58], [-3.04, 5.67, 24.41], [-0.0, 3.08, 24.49], [-1.52, 4.28, 24.59], [-3.03, 1.46, 25.35], [-1.52, 1.44, 26.39], [-1.52, 4.39, 26.54], [-3.03, 4.37, 27.59], [-1.52, 1.46, 28.31], [-3.05, 2.73, 28.49], [-3.05, 0.19, 28.51], [-4.56, 1.22, 6.62], [-4.56, 4.52, 6.64], [-0.0, 5.78, 6.9], [-4.56, 2.87, 7.5], [-0.0, 2.85, 8.56], [-0.0, 5.8, 8.79], [-4.56, 5.77, 9.8], [-3.04, 2.96, 10.51], [-4.56, 4.15, 10.64], [-4.56, 1.57, 10.71], [-6.08, 2.75, 12.53], [-3.04, 0.14, 12.62], [-4.56, 1.35, 12.7], [-6.08, 4.34, 13.51], [-4.56, 4.3, 14.55], [-4.56, 1.48, 14.63], [-6.08, 1.44, 15.67], [-4.56, 4.43, 16.48], [-6.08, 5.64, 16.56], [-6.08, 3.03, 16.64], [-4.56, 4.21, 18.47], [-4.56, 1.6, 18.56], [-6.08, 2.81, 18.64], [-4.56, 5.8, 19.45], [-6.08, 5.76, 20.49], [-6.08, 2.94, 20.57], [-4.56, 2.9, 21.61], [-3.04, 0.08, 22.42], [-4.56, 1.29, 22.5], [-4.56, 4.49, 22.58], [-0.0, 5.67, 24.41], [-3.04, 3.08, 24.49], [-4.56, 4.28, 24.6], [-0.01, 1.46, 25.35], [-4.56, 1.43, 26.36], [-4.56, 4.38, 26.54], [-0.01, 4.37, 27.58], [-4.56, 1.46, 28.26], [-6.07, 2.73, 28.49], [-6.07, 0.19, 28.51], [-1.56, 4.43, 54.77], [-1.57, 1.53, 53.2], [-0.05, 0.21, 53.26], [-0.05, 2.84, 53.25], [-4.61, 1.52, 53.27], [-3.08, 0.21, 53.25], [-3.08, 2.84, 53.25], [-1.57, 4.43, 51.41], [-4.61, 4.43, 51.61], [-1.57, 1.53, 49.72], [-0.05, 0.2, 49.72], [-0.05, 2.85, 49.72], [-4.61, 1.53, 49.72], [-3.09, 0.2, 49.72], [-3.09, 2.85, 49.72], [-1.57, 4.43, 47.97], [-4.61, 4.43, 47.97], [-1.57, 1.53, 46.21], [-0.05, 0.19, 46.21], [-0.05, 2.86, 46.21], [-4.61, 1.53, 46.21], [-3.09, 0.19, 46.21], [-3.09, 2.86, 46.21], [-1.57, 4.43, 44.45], [-4.61, 4.43, 44.45], [-1.57, 1.53, 42.69], [-0.05, 0.19, 42.69], [-0.05, 2.86, 42.69], [-4.61, 1.53, 42.69], [-3.09, 0.19, 42.69], [-3.09, 2.86, 42.69], [-1.57, 4.43, 40.93], [-4.61, 4.43, 40.93], [-1.57, 1.53, 39.17], [-0.05, 0.19, 39.17], [-0.05, 2.86, 39.17], [-4.61, 1.53, 39.17], [-3.09, 0.19, 39.17], [-3.09, 2.86, 39.17], [-1.57, 4.43, 37.41], [-4.61, 4.43, 37.41], [-1.57, 1.52, 35.67], [-0.05, 0.2, 35.67], [-0.05, 2.85, 35.67], [-4.61, 1.52, 35.67], [-3.09, 0.2, 35.67], [-3.09, 2.85, 35.67], [-1.57, 4.43, 33.77], [-4.61, 4.43, 33.99], [-1.57, 1.52, 32.13], [-0.04, 0.21, 32.15], [-0.04, 2.83, 32.16], [-4.61, 1.52, 32.17], [-3.09, 0.21, 32.16], [-3.09, 2.83, 32.16], [-4.6, 4.42, 30.68]], "largest_force_eV_per_A": 0.018}, "notes_on_the_results": {"warnings": ["KAuO₂'s bare levels, and so the dipole, are those of its partly filled plane, and may be far from a real surface's. So may the line-up, where the crystals hardly bond.", "In r²SCAN's narrower gaps the two crystals' bands overlap, so charge that passes between them may make the offsets too small."]}, "run_times": ["structure search with the learned potential PET-MAD and D3 (136 atoms): 380 s on 16 vCPUs (AMD EPYC).", "r²SCAN+rVV10 potentials and edges of a bulk crystal in our DFT code, 2 runs (4 to 10 atoms): 5 to 6 s each on 16 vCPUs (AMD EPYC).", "HSE06 band edges of a bulk crystal in our DFT code, 2 runs (4 to 10 atoms): 8 to 10 s each on 16 vCPUs (AMD EPYC, Intel Xeon).", "r²SCAN+rVV10 relaxation of a slab in our DFT code, 3 runs (56 to 136 atoms): 71 to 421 s each on 16 vCPUs (AMD EPYC, Intel Xeon).", "r²SCAN+rVV10 single point of a slab in our DFT code, 3 runs (56 to 136 atoms): 29 to 169 s each on 16 vCPUs (AMD EPYC)."]}